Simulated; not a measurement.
{"series": "Diffusion of H along the Σ7 (21-30)[0001] symmetric tilt boundary of metals", "what_changes": "the host", "about": "These values are gathered from the members' own records, and the series may have further members that aren't given here. A pair of members is compared in the methods that have both. The methods disagree on it if two put it in opposite orders, each by more than any stated margin, and it's otherwise too close to tell if one is within that margin. Signs are counted likewise. A percentage is null where the mean size is within the margin. Agreement between methods doesn't show that they're right.", "quantities": [{"quantity": "activation energy in the easiest direction, in eV", "methods_and_checks": [{"for": ["Co (hcp)"], "about": "Each activation energy counts from the lowest state in its own cell, so a boundary that binds the mover can have a higher one than the crystal and still carry more. H, B, C, N and O were made to travel only as interstitials. This sort missed its lab check, of activation energies in metals. Differences between guests in one metal were off by 0.41 eV, or 148% of their measured size. Differences between metals' self-diffusion were off by 0.50 eV, or 54% of their measured size. Most guests' measurements are of the triple product, which includes segregation, and were compared with the route's top over the guest in the perfect crystal. The median of three of our higher-energy boundaries stood for a polycrystal. Each was taken in its easiest direction, though a real polycrystal needs the harder ones too."}, {"for": ["Ru (hcp)"], "about": "r²SCAN forms and saddles in the DFT code, from a learned potential's search, with the other methods as single points on those structures, scaled to their own lattices. They're at 0 K, with one defect in a small periodic cell. Each activation energy counts from the lowest state in its own cell, so a boundary that binds the mover can have a higher one than the crystal and still carry more. H, B, C, N and O were made to travel only as interstitials. This sort missed its lab check, of activation energies in metals. Differences between guests in one metal were off by 0.41 eV, or 148% of their measured size. Differences between metals' self-diffusion were off by 0.50 eV, or 54% of their measured size. Most guests' measurements are of the triple product, which includes segregation, and were compared with the route's top over the guest in the perfect crystal. The median of three of our higher-energy boundaries stood for a polycrystal. Each was taken in its easiest direction, though a real polycrystal needs the harder ones too."}], "members": [{"member": "Co (hcp)"}, {"member": "Ru (hcp)", "r²SCAN": 0.13, "PBEsol": 0.2, "RPBE": 0.13}]}, {"quantity": "segregation energy of the lowest state, in eV (negative where it's bound)", "methods_and_checks": [{"for": ["Co (hcp)"], "about": "Each activation energy counts from the lowest state in its own cell, so a boundary that binds the mover can have a higher one than the crystal and still carry more. H, B, C, N and O were made to travel only as interstitials. This sort missed its lab check, of activation energies in metals. Differences between guests in one metal were off by 0.41 eV, or 148% of their measured size. Differences between metals' self-diffusion were off by 0.50 eV, or 54% of their measured size. Most guests' measurements are of the triple product, which includes segregation, and were compared with the route's top over the guest in the perfect crystal. The median of three of our higher-energy boundaries stood for a polycrystal. Each was taken in its easiest direction, though a real polycrystal needs the harder ones too."}, {"for": ["Ru (hcp)"], "about": "r²SCAN forms and saddles in the DFT code, from a learned potential's search, with the other methods as single points on those structures, scaled to their own lattices. They're at 0 K, with one defect in a small periodic cell. Each activation energy counts from the lowest state in its own cell, so a boundary that binds the mover can have a higher one than the crystal and still carry more. H, B, C, N and O were made to travel only as interstitials. This sort missed its lab check, of activation energies in metals. Differences between guests in one metal were off by 0.41 eV, or 148% of their measured size. Differences between metals' self-diffusion were off by 0.50 eV, or 54% of their measured size. Most guests' measurements are of the triple product, which includes segregation, and were compared with the route's top over the guest in the perfect crystal. The median of three of our higher-energy boundaries stood for a polycrystal. Each was taken in its easiest direction, though a real polycrystal needs the harder ones too."}], "members": [{"member": "Co (hcp)"}, {"member": "Ru (hcp)", "r²SCAN": -0.3, "PBEsol": -0.32, "RPBE": -0.27}]}, {"quantity": "activation energy in the easiest direction less the perfect crystal's, in eV", "methods_and_checks": [{"for": ["Co (hcp)"], "about": "Each activation energy counts from the lowest state in its own cell, so a boundary that binds the mover can have a higher one than the crystal and still carry more. H, B, C, N and O were made to travel only as interstitials. This sort missed its lab check, of activation energies in metals. Differences between guests in one metal were off by 0.41 eV, or 148% of their measured size. Differences between metals' self-diffusion were off by 0.50 eV, or 54% of their measured size. Most guests' measurements are of the triple product, which includes segregation, and were compared with the route's top over the guest in the perfect crystal. The median of three of our higher-energy boundaries stood for a polycrystal. Each was taken in its easiest direction, though a real polycrystal needs the harder ones too."}, {"for": ["Ru (hcp)"], "about": "r²SCAN forms and saddles in the DFT code, from a learned potential's search, with the other methods as single points on those structures, scaled to their own lattices. They're at 0 K, with one defect in a small periodic cell. Each activation energy counts from the lowest state in its own cell, so a boundary that binds the mover can have a higher one than the crystal and still carry more. H, B, C, N and O were made to travel only as interstitials. This sort missed its lab check, of activation energies in metals. Differences between guests in one metal were off by 0.41 eV, or 148% of their measured size. Differences between metals' self-diffusion were off by 0.50 eV, or 54% of their measured size. Most guests' measurements are of the triple product, which includes segregation, and were compared with the route's top over the guest in the perfect crystal. The median of three of our higher-energy boundaries stood for a polycrystal. Each was taken in its easiest direction, though a real polycrystal needs the harder ones too."}], "members": [{"member": "Co (hcp)"}, {"member": "Ru (hcp)", "r²SCAN": -0.39, "PBEsol": -0.38, "RPBE": -0.36}]}, {"quantity": "activation energy of that mover's dilute flux in the easiest direction less the perfect crystal's, in eV (with the segregation energy counted)", "methods_and_checks": [{"for": ["Co (hcp)"], "about": "Each activation energy counts from the lowest state in its own cell, so a boundary that binds the mover can have a higher one than the crystal and still carry more. H, B, C, N and O were made to travel only as interstitials. This sort missed its lab check, of activation energies in metals. Differences between guests in one metal were off by 0.41 eV, or 148% of their measured size. Differences between metals' self-diffusion were off by 0.50 eV, or 54% of their measured size. Most guests' measurements are of the triple product, which includes segregation, and were compared with the route's top over the guest in the perfect crystal. The median of three of our higher-energy boundaries stood for a polycrystal. Each was taken in its easiest direction, though a real polycrystal needs the harder ones too."}, {"for": ["Ru (hcp)"], "about": "r²SCAN forms and saddles in the DFT code, from a learned potential's search, with the other methods as single points on those structures, scaled to their own lattices. They're at 0 K, with one defect in a small periodic cell. Each activation energy counts from the lowest state in its own cell, so a boundary that binds the mover can have a higher one than the crystal and still carry more. H, B, C, N and O were made to travel only as interstitials. This sort missed its lab check, of activation energies in metals. Differences between guests in one metal were off by 0.41 eV, or 148% of their measured size. Differences between metals' self-diffusion were off by 0.50 eV, or 54% of their measured size. Most guests' measurements are of the triple product, which includes segregation, and were compared with the route's top over the guest in the perfect crystal. The median of three of our higher-energy boundaries stood for a polycrystal. Each was taken in its easiest direction, though a real polycrystal needs the harder ones too."}], "members": [{"member": "Co (hcp)"}, {"member": "Ru (hcp)", "r²SCAN": -0.69, "PBEsol": -0.7, "RPBE": -0.63}]}]}